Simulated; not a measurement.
{"material": "I-42d MgSiAs₂(001) on P3₁21 Te(10-10)", "family": "junctions of semiconductors and insulators", "design": {"substrate": "Te", "film": "MgSiAs2", "fit": 1}, "method": "One abrupt interface between two stoichiometric slabs in vacuum, at 0 K, with the film strained to the substrate. Indices are on the axes of each space group's standard setting. Each crystal was relaxed beforehand in r²SCAN+rVV10 in VASP. The learned potential PET-MAD ranked its faces and endings, and with D3 chose the arrangement, and but for magnetic metals and some other magnets set the film's thinning and inner displacements and each slab's far face, which DFT holds as they are. r²SCAN+rVV10 in our DFT code (PAW, 480 eV, dipole correction) relaxed up to 6 Å on each side of the interface, and the same atoms of each slab alone, for up to three pairs of endings. The values are those of the pair with the highest work of separation less the cost of its two cuts, which is the potential's less what the bare slabs gain in DFT. Band edges are those of the unstrained bulk crystals in HSE06, plus any spin–orbit shift from r²SCAN in VASP, lined up by the atoms' potentials in each slab's middle, and followed to the interface along any field there.", "check_against_measurements": {"summary": "The valence offsets were compared with published measurements on 103 pairs, whatever face was measured, and the conduction offsets on 40, many of them derived from measured gaps. They were 0.91 and 0.93 eV off (root mean square). Half of the valence offsets were within 0.38 eV, but 19 missed by over 1 eV, and the worst by 3.9 eV. Sorted afterwards, those with a face that is said to be made neutral by a partly filled plane, or with a warning of a field, did no better than predicting no change, and those with a gap of over 6 eV were about 1.2 eV off. The work and the dipole are unchecked. About a fifth of the library was added after this comparison: most of its magnets, ordered alloys and semimetals, every crystal of over 24 atoms, and those with Pr, Nd or a noble gas.", "properties": {"valence offset": {"bar": "missed, with a mean error in a change of 0.92 eV, against a bar of 0.35 and 1.76 for predicting no change", "least_change_taken_as_resolved": "0.95 eV"}, "conduction offset": {"bar": "missed, with a mean error in a change of 0.70 eV, against a bar of 0.35 and 1.42 for predicting no change", "least_change_taken_as_resolved": "0.95 eV"}}}, "known_limit": "Our DFT code often warns that a k-mesh, which is shifted off Γ, lacks the crystal's symmetry. For 107 bulk crystals with that warning, the HSE06 gaps were within 0.1 eV of VASP's. Its effect on the slabs is untested.", "warnings": ["Nothing tests how far the two crystals would react in time, or whether this interface could be grown. Other faces, endings or oxygen contents can give very different values."], "caution": "Some of these results are doubtful; see the notes after them.", "substrate": {"formula": "Te", "space_group": "P3_121", "lattice_lengths_A": [4.467, 4.467, 5.95], "face": "(10-10)", "cells_in_the_ending": 1, "outer_planes_before_relaxing": "Te, Te at 1.0 Å, Te at 2.1 Å", "hse06_gap_eV": 0.41, "r2scan_rvv10_gap_without_spin_orbit_coupling_eV": 0.34, "spin_orbit_coupling_included": true, "bare_ionisation_energy_eV": 4.7, "bare_electron_affinity_eV": 4.29}, "film": {"formula": "MgSiAs2", "space_group": "I-42d", "lattice_lengths_A": [5.901, 5.901, 10.67], "face": "(001)", "cells_in_the_ending": 1, "outer_planes_before_relaxing": "As, MgSi at 1.3 Å, As₂ at 2.7 Å (the cut goes through a plane of As₂, and leaves it partly filled, with As)", "on_the_relaxed_bare_face": "each element's outermost atom lies at a depth of 0.0 Å for As, 1.3 Å for Mg and 1.6 Å for Si", "note": "The lattice lengths are the unstrained crystal's, and the bare levels the strained film's.", "hse06_gap_eV": 1.76, "r2scan_rvv10_gap_without_spin_orbit_coupling_eV": 1.47, "spin_orbit_coupling_included": true, "bare_ionisation_energy_eV": 5.84, "bare_electron_affinity_eV": 4.09}, "fit": "3 cells of MgSiAs₂(001) on 4 of Te(10-10), with [010] along [0001], in 106.3 Å² and 180 atoms; the film is strained by +0.9% and +0.8% in the plane and −1.2% along its normal", "values": {"valence_offset_eV": -0.81, "conduction_offset_eV": 0.54, "work_of_separation_J_per_m2": 0.8, "shortest_distance_across_A": 2.48, "interface_dipole_eV": 0.33, "alignment": "straddling (type I), with the lower conduction edge in Te and the higher valence edge in Te"}, "standard_errors": {}, "definitions": {"valence_offset_eV": "The film's valence edge less the substrate's.", "conduction_offset_eV": "The film's conduction edge less the substrate's.", "work_of_separation_J_per_m2": "The energy to part the interface into two relaxed slabs, with the film still strained.", "shortest_distance_across_A": "The shortest distance between an atom of the substrate and one of the film.", "interface_dipole_eV": "How far joining raises the film's levels against the substrate's, from where a common vacuum level puts them."}, "search": ["the learned potential PET-MAD, with D3's dispersion, relaxed 32 placings, and has a work of separation of 0.88 J/m² for this one", "Te ends, before relaxing and in one cell of its face, in Te, Te at 1.0 Å, Te at 2.1 Å", "MgSiAs₂ ends, before relaxing and in one cell of its face, in As, MgSi at 1.3 Å, As₂ at 2.7 Å (the cut goes through a plane of As₂, and leaves it partly filled, with As)"], "other_endings": [], "bonding": "shortest distance across 2.48 Å (Si–Te, the film's atom first); contacts within 1.17 times their covalent radii and 0.7 Å of both atoms' shortest: Si–Te 2.8 per nm² at 2.48–2.66 Å, As–Te 4.7 per nm² at 2.59–2.76 Å, Mg–Te 3.8 per nm² at 2.79–3.05 Å", "structure": {"cell_A": [[0.0, 5.95, 0.0], [-17.866, 0.0, 0.0], [0.0, 0.0, 60.48]], "symbols": "Te Te Te Te Te Te Te Te Te Te Te Te Te Te Te Te Te Te Te Te Te Te Te Te Te Te Te Te Te Te Te Te Te Te Te Te Te Te Te Te Te Te Te Te Te Te Te Te Te Te Te Te Te Te Te Te Te Te Te Te Te Te Te Te Te Te Te Te Te Te Te Te As Mg Si As As Mg Si As As Mg Si As As Mg Si As As Mg Si As As Mg Si As As Mg Si As As Mg Si As As Mg Si As As Mg Si As As Mg Si As As Mg Si As As Mg Si As As Mg Si As As Mg Si As As Mg Si As As Mg Si As As Mg Si As As Mg Si As As Mg Si As As Mg Si As As Mg Si As As Mg Si As As Mg Si As As Mg Si As As Mg Si As As Mg Si As", "substrate_atoms": 72, "positions_from_the_learned_potential_A": [[-10.65, 5.84, 6.85], [-12.33, 1.9, 7.76], [-10.58, 3.88, 8.87], [-12.83, 5.94, 10.77], [-10.12, 1.98, 11.78], [-12.81, 3.97, 12.81], [-10.57, 0.0, 14.62], [-12.35, 1.98, 15.65], [-10.57, 3.97, 16.68], [-12.81, 0.0, 18.49], [-10.12, 1.98, 19.52], [-12.81, 3.97, 20.54], [-10.57, 0.0, 22.36], [-12.35, 1.98, 23.39], [-10.68, 3.99, 24.44], [-13.14, 5.83, 26.27], [-10.82, 1.81, 27.48], [-12.2, 3.73, 29.27], [-6.18, 5.84, 6.85], [-7.86, 1.9, 7.76], [-6.12, 3.88, 8.87], [-8.36, 5.94, 10.77], [-5.65, 1.98, 11.78], [-8.34, 3.97, 12.81], [-6.11, 0.0, 14.62], [-7.88, 1.98, 15.65], [-6.11, 3.97, 16.68], [-8.34, 0.0, 18.49], [-5.65, 1.98, 19.52], [-8.34, 3.97, 20.54], [-6.11, 0.0, 22.36], [-7.88, 1.98, 23.39], [-6.03, 3.93, 24.35], [-8.75, 5.75, 26.31], [-6.54, 0.26, 28.02], [-8.56, 3.44, 28.29], [-1.72, 5.84, 6.85], [-3.4, 1.9, 7.76], [-1.65, 3.88, 8.87], [-3.89, 5.94, 10.77], [-1.18, 1.98, 11.78], [-3.87, 3.97, 12.81], [-1.64, 0.0, 14.62], [-3.42, 1.98, 15.65], [-1.64, 3.97, 16.68], [-3.87, 0.0, 18.49], [-1.18, 1.98, 19.52], [-3.87, 3.97, 20.54], [-1.64, 0.0, 22.36], [-3.42, 1.98, 23.39], [-1.38, 3.94, 24.43], [-3.74, 5.23, 26.54], [-1.73, 1.06, 27.25], [-4.92, 3.06, 29.61], [-15.12, 5.84, 6.85], [-16.8, 1.9, 7.76], [-15.05, 3.88, 8.87], [-17.29, 5.94, 10.77], [-14.58, 1.98, 11.78], [-17.27, 3.97, 12.81], [-15.04, 0.0, 14.62], [-16.82, 1.98, 15.65], [-15.04, 3.97, 16.68], [-17.27, 0.0, 18.49], [-14.58, 1.98, 19.52], [-17.27, 3.97, 20.54], [-15.04, 0.0, 22.36], [-16.82, 1.98, 23.39], [-14.99, 4.04, 24.51], [-17.37, 5.41, 26.18], [-15.02, 1.45, 27.63], [-17.54, 3.37, 29.35], [-13.62, 4.01, 53.63], [-9.62, 4.82, 52.2], [-13.23, 2.68, 51.95], [-11.35, 3.45, 50.81], [-14.43, 0.93, 50.89], [-12.86, 5.22, 49.56], [-9.91, 2.16, 49.45], [-11.19, 0.7, 48.14], [-14.57, 3.7, 48.21], [-12.88, 2.19, 46.86], [-9.9, 5.17, 46.86], [-14.37, 0.49, 45.54], [-11.39, 3.9, 45.54], [-9.9, 2.19, 44.23], [-12.88, 5.16, 44.22], [-14.15, 3.68, 42.91], [-11.61, 0.71, 42.91], [-9.9, 5.17, 41.6], [-12.88, 2.19, 41.59], [-11.39, 3.46, 40.28], [-14.37, 0.92, 40.28], [-12.88, 5.17, 38.96], [-9.9, 2.19, 38.96], [-11.17, 0.7, 37.64], [-14.59, 3.68, 37.64], [-12.88, 2.19, 36.33], [-9.9, 5.17, 36.32], [-14.34, 0.47, 34.99], [-11.38, 3.89, 34.97], [-9.91, 2.19, 33.6], [-12.85, 5.16, 33.61], [-14.23, 3.62, 32.43], [-11.52, 0.65, 32.2], [-9.91, 5.02, 30.52], [-13.04, 2.1, 31.04], [-14.16, 0.44, 29.84], [-1.71, 4.01, 53.63], [-15.58, 4.82, 52.2], [-1.32, 2.68, 51.95], [-17.31, 3.45, 50.81], [-2.52, 0.93, 50.89], [-0.95, 5.22, 49.56], [-15.86, 2.16, 49.45], [-17.14, 0.7, 48.14], [-2.66, 3.7, 48.21], [-0.97, 2.19, 46.86], [-15.86, 5.17, 46.86], [-2.45, 0.49, 45.54], [-17.35, 3.9, 45.54], [-15.86, 2.19, 44.23], [-0.97, 5.16, 44.22], [-2.24, 3.68, 42.91], [-17.57, 0.71, 42.91], [-15.86, 5.17, 41.6], [-0.97, 2.19, 41.59], [-17.34, 3.46, 40.28], [-2.46, 0.92, 40.28], [-0.97, 5.17, 38.96], [-15.86, 2.19, 38.96], [-17.13, 0.7, 37.64], [-2.68, 3.68, 37.64], [-0.97, 2.19, 36.33], [-15.86, 5.17, 36.32], [-2.44, 0.49, 35.06], [-17.35, 3.91, 35.03], [-15.91, 2.14, 33.73], [-0.95, 5.21, 33.74], [-2.28, 3.73, 32.5], [-17.64, 0.73, 32.33], [-16.05, 5.02, 31.02], [-1.09, 2.29, 31.09], [-2.86, 1.28, 29.8], [-7.66, 4.01, 53.63], [-3.67, 4.82, 52.2], [-7.28, 2.68, 51.95], [-5.4, 3.45, 50.81], [-8.48, 0.93, 50.89], [-6.9, 5.22, 49.56], [-3.95, 2.16, 49.45], [-5.23, 0.7, 48.14], [-8.61, 3.7, 48.21], [-6.93, 2.19, 46.86], [-3.95, 5.17, 46.86], [-8.41, 0.49, 45.54], [-5.44, 3.9, 45.54], [-3.95, 2.19, 44.23], [-6.93, 5.16, 44.22], [-8.19, 3.68, 42.91], [-5.66, 0.71, 42.91], [-3.95, 5.17, 41.6], [-6.92, 2.19, 41.59], [-5.43, 3.46, 40.28], [-8.42, 0.92, 40.28], [-6.92, 5.17, 38.96], [-3.95, 2.19, 38.96], [-5.22, 0.7, 37.64], [-8.63, 3.68, 37.64], [-6.93, 2.19, 36.33], [-3.95, 5.17, 36.32], [-8.44, 0.52, 35.01], [-5.47, 3.91, 35.05], [-3.92, 2.22, 33.83], [-6.97, 5.16, 33.74], [-8.19, 3.75, 32.29], [-5.57, 0.66, 32.55], [-3.9, 5.2, 31.11], [-6.77, 2.18, 31.25], [-8.3, 1.17, 29.82]], "relaxed_positions_A": [[-10.65, 5.84, 6.85], [-12.33, 1.9, 7.76], [-10.58, 3.88, 8.87], [-12.83, 5.94, 10.77], [-10.12, 1.98, 11.78], [-12.81, 3.97, 12.81], [-10.57, 0.0, 14.62], [-12.35, 1.98, 15.65], [-10.57, 3.97, 16.68], [-12.81, 0.0, 18.49], [-10.12, 1.98, 19.52], [-12.81, 3.97, 20.54], [-10.57, 0.0, 22.36], [-12.35, 1.98, 23.39], [-10.66, 3.97, 24.43], [-13.15, 5.87, 26.28], [-10.81, 1.8, 27.51], [-12.27, 3.65, 29.26], [-6.18, 5.84, 6.85], [-7.86, 1.9, 7.76], [-6.12, 3.88, 8.87], [-8.36, 5.94, 10.77], [-5.65, 1.98, 11.78], [-8.34, 3.97, 12.81], [-6.11, 0.0, 14.62], [-7.88, 1.98, 15.65], [-6.11, 3.97, 16.68], [-8.34, 0.0, 18.49], [-5.65, 1.98, 19.52], [-8.34, 3.97, 20.54], [-6.11, 0.0, 22.36], [-7.88, 1.98, 23.39], [-6.03, 3.93, 24.33], [-8.65, 5.73, 26.34], [-6.53, 0.2, 28.09], [-8.56, 3.35, 28.34], [-1.72, 5.84, 6.85], [-3.4, 1.9, 7.76], [-1.65, 3.88, 8.87], [-3.89, 5.94, 10.77], [-1.18, 1.98, 11.78], [-3.87, 3.97, 12.81], [-1.64, 0.0, 14.62], [-3.42, 1.98, 15.65], [-1.64, 3.97, 16.68], [-3.87, 0.0, 18.49], [-1.18, 1.98, 19.52], [-3.87, 3.97, 20.54], [-1.64, 0.0, 22.36], [-3.42, 1.98, 23.39], [-1.46, 3.96, 24.39], [-3.91, 5.22, 26.61], [-2.0, 1.13, 27.37], [-4.95, 3.04, 29.53], [-15.12, 5.84, 6.85], [-16.8, 1.9, 7.76], [-15.05, 3.88, 8.87], [-17.29, 5.94, 10.77], [-14.58, 1.98, 11.78], [-17.27, 3.97, 12.81], [-15.04, 0.0, 14.62], [-16.82, 1.98, 15.65], [-15.04, 3.97, 16.68], [-17.27, 0.0, 18.49], [-14.58, 1.98, 19.52], [-17.27, 3.97, 20.54], [-15.04, 0.0, 22.36], [-16.82, 1.98, 23.39], [-15.05, 4.14, 24.67], [-17.24, 5.29, 26.16], [-15.08, 1.38, 27.61], [-17.58, 3.38, 29.33], [-13.62, 4.0, 53.64], [-9.63, 4.81, 52.21], [-13.24, 2.66, 51.96], [-11.36, 3.44, 50.82], [-14.44, 0.92, 50.9], [-12.86, 5.21, 49.57], [-9.91, 2.15, 49.46], [-11.19, 0.69, 48.16], [-14.58, 3.69, 48.22], [-12.89, 2.18, 46.88], [-9.91, 5.16, 46.87], [-14.37, 0.47, 45.56], [-11.4, 3.89, 45.56], [-9.91, 2.18, 44.24], [-12.89, 5.15, 44.24], [-14.15, 3.66, 42.92], [-11.62, 0.69, 42.92], [-9.91, 5.15, 41.61], [-12.89, 2.18, 41.6], [-11.39, 3.45, 40.29], [-14.38, 0.91, 40.29], [-12.89, 5.16, 38.97], [-9.91, 2.18, 38.97], [-11.18, 0.69, 37.65], [-14.6, 3.67, 37.65], [-12.89, 2.18, 36.34], [-9.91, 5.16, 36.34], [-14.35, 0.46, 35.0], [-11.38, 3.87, 34.98], [-9.9, 2.18, 33.57], [-12.87, 5.14, 33.64], [-14.25, 3.62, 32.44], [-11.55, 0.61, 32.21], [-9.96, 4.98, 30.51], [-13.09, 2.07, 31.07], [-14.16, 0.41, 29.83], [-1.71, 4.0, 53.64], [-15.58, 4.81, 52.21], [-1.33, 2.66, 51.96], [-17.32, 3.44, 50.82], [-2.53, 0.92, 50.9], [-0.95, 5.21, 49.57], [-15.87, 2.15, 49.46], [-17.15, 0.69, 48.16], [-2.67, 3.69, 48.22], [-0.98, 2.18, 46.88], [-15.86, 5.16, 46.87], [-2.46, 0.47, 45.56], [-17.36, 3.89, 45.56], [-15.86, 2.18, 44.24], [-0.98, 5.15, 44.24], [-2.24, 3.66, 42.92], [-17.57, 0.69, 42.92], [-15.86, 5.15, 41.61], [-0.97, 2.18, 41.6], [-17.35, 3.45, 40.29], [-2.47, 0.91, 40.29], [-0.98, 5.16, 38.97], [-15.87, 2.18, 38.97], [-17.13, 0.69, 37.65], [-2.69, 3.67, 37.65], [-0.98, 2.18, 36.34], [-15.86, 5.16, 36.34], [-2.44, 0.47, 35.08], [-17.36, 3.89, 35.03], [-15.91, 2.12, 33.73], [-0.97, 5.19, 33.74], [-2.3, 3.71, 32.5], [-17.64, 0.7, 32.32], [-16.04, 5.01, 30.99], [-1.06, 2.29, 31.1], [-2.87, 1.26, 29.85], [-7.67, 4.0, 53.64], [-3.67, 4.81, 52.21], [-7.28, 2.66, 51.96], [-5.4, 3.44, 50.82], [-8.48, 0.92, 50.9], [-6.91, 5.21, 49.57], [-3.96, 2.15, 49.46], [-5.24, 0.69, 48.16], [-8.62, 3.69, 48.22], [-6.93, 2.18, 46.88], [-3.95, 5.16, 46.87], [-8.42, 0.47, 45.56], [-5.44, 3.89, 45.56], [-3.95, 2.18, 44.24], [-6.93, 5.15, 44.24], [-8.2, 3.66, 42.92], [-5.66, 0.69, 42.92], [-3.95, 5.15, 41.61], [-6.93, 2.18, 41.6], [-5.44, 3.45, 40.29], [-8.42, 0.91, 40.29], [-6.93, 5.16, 38.97], [-3.95, 2.18, 38.97], [-5.22, 0.69, 37.65], [-8.64, 3.67, 37.65], [-6.93, 2.18, 36.34], [-3.95, 5.16, 36.34], [-8.44, 0.51, 35.02], [-5.48, 3.9, 35.06], [-3.92, 2.21, 33.88], [-6.96, 5.17, 33.74], [-8.16, 3.75, 32.27], [-5.53, 0.66, 32.55], [-3.94, 5.13, 31.08], [-6.76, 2.14, 31.26], [-8.35, 1.13, 29.91]], "largest_force_eV_per_A": 0.052}, "notes_on_the_results": {"warnings": ["MgSiAs₂'s bare levels, and so the dipole, are those of its partly filled plane, and may be far from a real surface's. So may the line-up, where the crystals hardly bond.", "The joined cell has next to no gap in r²SCAN, so the offsets depend on how the states there are filled.", "The joined cell has rearranged, moving an atom of Te in Te by 2.2 Å, and another search could end elsewhere.", "The crystals have begun to react or mix, and the values include that. These atoms have lost at least half of their shortest bonds to their own crystal, and are bonded to the other: 3 Te of Te (from Te to Si)."]}, "run_times": ["structure search with the learned potential PET-MAD and D3 (180 atoms): 318 s on 16 vCPUs (Intel Xeon).", "r²SCAN+rVV10 potentials and edges of a bulk crystal in our DFT code, 2 runs (3 to 8 atoms): 4 to 14 s each on 16 vCPUs (AMD EPYC, Intel Xeon).", "HSE06 band edges of a bulk crystal in our DFT code, 2 runs (3 to 8 atoms): 7 to 16 s each on 16 vCPUs (AMD EPYC).", "r²SCAN+rVV10 relaxation of a slab in our DFT code, 3 runs (72 to 180 atoms): 124 to 1,877 s each on 16 vCPUs (AMD EPYC, Intel Xeon).", "r²SCAN+rVV10 single point of a slab in our DFT code, 3 runs (72 to 180 atoms): 91 to 448 s each on 16 vCPUs (AMD EPYC, Intel Xeon)."]}